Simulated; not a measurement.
{"property": "nucleation of a metal on a surface: a small cluster, flat against heaped", "metal": "Sn", "atoms": 2, "substrate": "monolayer 1T-HfS₂", "series": ["Sn clusters on monolayer 1T-HfS₂, by the number of atoms", "Clusters of 2 atoms on monolayer 1T-HfS₂, by the metal", "Clusters of 2 Sn atoms, by the substrate"], "slab": "It's one free-standing layer. Its cell has 48 atoms.", "method": "Plane-wave PAW DFT, with a dipole correction, a 2×2 k-mesh and 0.03 eV of Gaussian smearing, from which the energies are extrapolated to none. r²SCAN+rVV10 (cutoff 450 eV) chose the structures. PBEsol (420 eV) and rev-vdW-DF2 (420 eV) relaxed those again wherever they give a value, with no wider search. Each of these has its own lattice constant. HSE06+D3(BJ) (420 eV) gives single points on r²SCAN+rVV10's structures. In the DFT code each final energy had a search for lower electronic states with collinear spins, which doesn't try every magnetic order. There is no spin–orbit, zero-point or thermal term, and no vibrations were calculated. The free atom is in each method's lowest state, which needn't be the real atom's.", "search": "The learned potentials PET-MAD-S v1.6.0 and PET-OMat-S v1.0.0 (with D3) and a third one relaxed 350 random, grown and altered starts, and any that split or came within 4.3 Å of its periodic image was dropped. r²SCAN+rVV10 at 450 eV on a 1×1 k-mesh shifted off Γ began to relax 12 of their low structures, and went on with 7, of which 2 had the full settings. A potential also chose some of the relaxations' steps, but every structure here ends on DFT's own forces (at most 0.06 eV/Å, or 0.08 in the other relaxed methods).", "definitions": "A cluster is heaped if an atom sits on top of others, or stands over 1.2 Å above one and clearly further from the slab, so an upright one counts. Any other is called flat, and can be tilted, puckered or even three-dimensional. Either may be a saddle. One under which a bond of the slab has parted counts apart, as reacted. Reactions, alloying and defects weren't searched for. But for their difference, the energies are of the lower of flat and heaped, and a positive binding is a gain.", "known_errors": "This method missed our own marks against measurements. In r²SCAN+rVV10, dimers' binding on metals had a median error of 47% (0.09 eV; always guessing the measured median gives 34%), too strong in 6 of 14, with the right sign in 10 of 11 changes over 0.1 eV. Lone atoms' binding, nearly all on metals, had a median error of 26% (0.53 eV; always guessing the measured median gives 15%), too strong in 21 of 26, with the right sign in 48 of 62 changes over 0.1 eV. Whether the flat cluster of six is the lower gave the observed wetting in 50 of 59 pairs, and wrongly said 'wets' in 9 and 'does not wet' in 0, while guessing that metals alone are wetted gets 50. No nitride, silica or passivated face was among these. A search of twice the effort from another seed, on 25 random pairs of this sort, ended over 0.1 eV lower for 8 of 129 structures and as much higher for 1 (by at most 1.2 eV, or 11% of that one's binding against free atoms). It found 6 forms that the first hadn't, and missed 3. With a denser mesh (and a metal one layer thicker) or a wider sheet, the binding per atom of 12 clusters of four against free atoms moved by at most 0.09 eV (2%). Heaped less flat moved by at most 0.11 eV (10% of its mean size), but for one case whose new search missed the lowest heap, by 2.0 eV.", "doubts": ["Some of these results are doubtful; see the notes after them."], "energies_eV": {"binding per atom, against lone adatoms": {"r²SCAN+rVV10": 0.09, "PBEsol": -0.12, "rev-vdW-DF2": -0.09, "HSE06+D3(BJ)": 0.26}, "binding of the last atom, against a lone adatom": {"r²SCAN+rVV10": 0.18, "PBEsol": -0.23, "rev-vdW-DF2": -0.18, "HSE06+D3(BJ)": 0.52}, "binding per atom, against free atoms": {"r²SCAN+rVV10": 2.08, "PBEsol": 2.56, "rev-vdW-DF2": 2.23, "HSE06+D3(BJ)": 2.19}}, "agreement_on_the_sign": {"binding per atom, against lone adatoms": "the methods disagree"}, "forms_not_found": {"heaped": "Of the heaped structures that r²SCAN+rVV10 followed, 3 became flat."}, "structures_in_r²SCAN+rVV10": {"surface_cell_ang": [[14.53, 0.0], [7.27, 12.59]], "flat": {"shape": "a line", "raised_atoms": 0, "distances_between_neighbours_ang": [2.96], "each_atom's_nearest_in_the_slab_ang": ["S 2.57", "S 2.72, S 2.72"], "heights_over_the_clean_slab's_highest_atom_but_H_ang": [2.46, 2.07], "largest_move_of_a_slab_atom_but_H_ang": 0.2, "bader_charge_e": 0.89, "atoms'_Hirshfeld_moments_muB": [-0.5, -0.1], "moment_of_the_cell_muB": -0.5, "work_function_eV": 4.57, "binding_within_the_cluster_lifted_off_and_frozen_eV": 2.42, "binding_of_that_frozen_cluster_to_the_slab_eV": 1.73, "distance_to_its_periodic_image_ang": 12.0, "atoms_from_its_middle_ang": ["Sn 0.03 -1.47 0.20", "Sn -0.03 1.47 -0.20"], "nearest_slab_atoms_ang": ["S -0.04 -1.57 -2.37", "S -1.78 1.53 -2.28", "S 1.71 1.53 -2.29"]}}, "states_in_HSE06+D3(BJ)": {"flat": {"moment_of_the_cell_muB": 0.0, "work_function_eV": 4.46}, "clean slab": {"band_edges_from_the_vacuum_on_a_3x3_mesh_through_Gamma_eV": [-7.02, -4.89]}}, "lone_adatom": {"binding_against_the_free_atom_eV": {"r²SCAN+rVV10": 1.99, "PBEsol": 2.68, "rev-vdW-DF2": 2.33, "HSE06+D3(BJ)": 1.93}, "in_r²SCAN+rVV10": {"each_atom's_nearest_in_the_slab_ang": ["S 2.61, S 2.61, S 2.62"], "heights_over_the_clean_slab's_highest_atom_but_H_ang": [1.59], "largest_move_of_a_slab_atom_but_H_ang": 0.32, "bader_charge_e": 1.1, "atoms'_Hirshfeld_moments_muB": [0.0], "moment_of_the_cell_muB": 0.0, "work_function_eV": 4.52}}, "free_atom's_unpaired_electrons": {"r²SCAN+rVV10": 2.0, "PBEsol": 2.0, "rev-vdW-DF2": 2.0, "HSE06+D3(BJ)": 2.0}, "clean_slab_in_r²SCAN+rVV10": {"band_edges_from_the_vacuum_on_a_3x3_mesh_through_Gamma_eV": [-6.71, -5.08]}, "notes_on_the_results": {"doubts": ["The program questioned the state or energy of the lone adatom in HSE06+D3(BJ) (excitonic_instability), the flat cluster in HSE06+D3(BJ) (excitonic_instability), the free atom in PBEsol (fractionally_occupied_shell) and the free atom in rev-vdW-DF2 (fractionally_occupied_shell)."]}, "run_times": ["relaxations with a learned potential, and not DFT, 5 runs (49 to 50 atoms): 1 to 11 s each on one shared H100.", "search for a cluster's structures on the learned potential PET-MAD-S v1.6.0, 2 runs (49 to 50 atoms): 96 to 161 s each on 8 vCPUs (AMD EPYC).", "search for a cluster's structures on the learned potential PET-OMat-S v1.0.0, 2 runs (49 to 50 atoms): 85 to 126 s each on 8 vCPUs (AMD EPYC, Intel Xeon).", "r²SCAN+rVV10 points of a first look at a cluster, in the DFT code, 4 runs (49 to 50 atoms): 11 to 14 s each on one H100.", "r²SCAN+rVV10 points of a first look at a cluster (first steps chosen on PET-MAD-S v1.6.0, corrected to them), in the DFT code, 6 runs (50 atoms): 18 to 32 s each on one H100.", "r²SCAN+rVV10 points of a first look at a cluster (first steps chosen on PET-OMat-S v1.0.0, corrected to them), in the DFT code, 5 runs (49 to 50 atoms): 16 to 19 s each on one H100.", "r²SCAN+rVV10 points that relax a cluster (first steps chosen on PET-OMat-S v1.0.0, corrected to them), in the DFT code (50 atoms): 13 s on one H100.", "r²SCAN+rVV10 points that relax a cluster (first steps chosen on PET-MAD-S v1.6.0, corrected to them), in the DFT code, 4 runs (50 atoms): 14 to 49 s each on one H100.", "r²SCAN+rVV10 points that relax a cluster, with the search for lower states (first steps chosen on PET-MAD-S v1.6.0, corrected to them), in the DFT code, 2 runs (50 atoms): 29 to 30 s each on one H100.", "PBEsol points that relax a cluster, with the search for lower states (first steps chosen on PET-MAD-S v1.6.0, corrected to them), in the DFT code (50 atoms): 41 s on one H100.", "rev-vdW-DF2 points that relax a cluster, with the search for lower states (first steps chosen on PET-MAD-S v1.6.0, corrected to them), in the DFT code (50 atoms): 29 s on one H100.", "HSE06+D3(BJ) single point of a cluster on its slab, with the search for lower states, in the DFT code, 2 runs (49 to 50 atoms): 34 to 59 s each on one H100.", "r²SCAN+rVV10 single points of a cluster lifted off its slab, with the search for lower states, in the DFT code (2 atoms): 9 s on one H100.", "r²SCAN+rVV10 scan of a sheet's lattice constant in the DFT code (3 atoms): 15 s on 8 vCPUs (AMD EPYC).", "r²SCAN+rVV10 relaxation of a clean slab (48 atoms): 117 s on 16 vCPUs (AMD EPYC).", "test of whether clusters break a slab's bonds, on the learned potential PET-MAD-S v1.6.0 (52 atoms): 38 s on 4 vCPUs (Intel Xeon).", "test of whether clusters break a slab's bonds, on the learned potential PET-OMat-S v1.0.0 (52 atoms): 36 s on 4 vCPUs (Intel Xeon).", "drawing of a cluster's random starts, 14 runs (49 to 54 atoms): 2 to 5 s each on 4 vCPUs (AMD EPYC, Intel Xeon).", "r²SCAN+rVV10 points that relax a cluster, in the DFT code (49 atoms): 8 s on one H100.", "r²SCAN+rVV10 points that relax a cluster, with the search for lower states, in the DFT code (49 atoms): 31 s on one H100.", "PBEsol scan of a sheet's lattice constant in the DFT code (3 atoms): 12 s on 8 vCPUs (AMD EPYC).", "PBEsol relaxation of a clean slab, 2 runs (48 atoms): 10 to 64 s each on 16 vCPUs (AMD EPYC).", "PBEsol points that relax a cluster, with the search for lower states, in the DFT code (49 atoms): 15 s on one H100.", "rev-vdW-DF2 scan of a sheet's lattice constant in the DFT code (3 atoms): 22 s on 8 vCPUs (AMD EPYC).", "rev-vdW-DF2 relaxation of a clean slab, 2 runs (48 atoms): 16 to 144 s each on 16 vCPUs (AMD EPYC).", "rev-vdW-DF2 points that relax a cluster, with the search for lower states, in the DFT code (49 atoms): 17 s on one H100.", "r²SCAN+rVV10 single point of a clean slab, with the search for lower states, in the DFT code (48 atoms): 104 s on 16 vCPUs (AMD EPYC).", "r²SCAN+rVV10 states of a free atom in the DFT code (1 atoms): 148 s on 8 vCPUs (AMD EPYC).", "r²SCAN+rVV10 single point of a clean slab, for its band edges, in the DFT code (48 atoms): 10 s on one H200.", "PBEsol single point of a clean slab, with the search for lower states, in the DFT code (48 atoms): 49 s on 16 vCPUs (AMD EPYC).", "PBEsol states of a free atom in the DFT code (1 atoms): 70 s on 8 vCPUs (AMD EPYC).", "rev-vdW-DF2 single point of a clean slab, with the search for lower states, in the DFT code (48 atoms): 61 s on 16 vCPUs (AMD EPYC).", "rev-vdW-DF2 states of a free atom in the DFT code (1 atoms): 54 s on 8 vCPUs (AMD EPYC).", "HSE06+D3(BJ) single point of a clean slab, with the search for lower states, in the DFT code (48 atoms): 37 s on one H200.", "HSE06+D3(BJ) states of a free atom in the DFT code (1 atoms): 107 s on 8 vCPUs (AMD EPYC).", "HSE06+D3(BJ) single point of a clean slab, for its band edges, in the DFT code (48 atoms): 12 s on one H200."]}